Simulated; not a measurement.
{"formula": "Nb11Ru", "space_group": "Immm", "property": "Bader charges", "method": {"name": "r²SCAN, with Bader's analysis of the density", "program": "our DFT code", "known_error": "In our tests on over 100 crystals, our DFT code's and VASP's mean charges of an element differed by 0.01 e in the median, and by about 0.3 e at most, in perchlorates, where our DFT code's match a calculation with all the electrons."}, "notes": ["Sites are numbered by element in the order of the structure's list, and are given only where an element's atoms differ by 0.05 e or more.", "A Bader charge is not an oxidation state: in a salt it's usually smaller, and in an alloy it also counts how the atoms share the space.", "Our own script averages the atoms' charges, and gives any maximum of the density on a bond between two like atoms of a non-metal or metalloid to those atoms.", "Electrons between the atoms, as in an electride, count as an atom's unless the density has a maximum there."], "structure": {"cell": {"a": 4.67, "b": 6.567, "c": 13.733}, "sites": [["Nb", "2a", 0, 0, 0], ["Nb", "4h", 0, 0.2441, 0.5], ["Nb", "4i", 0, 0, 0.3333], ["Nb", "4j", 0.5, 0, 0.165], ["Nb", "8l", 0, 0.2535, 0.1636], ["Ru", "2d", 0.5, 0, 0.5]], "relaxed_in": "r²SCAN", "starting_structure": "a guess, made by putting other elements into another crystal's structure, and relaxing or resizing it with learned potentials"}, "values": {"mean_charges_e": {"Nb": 0.13, "Ru": -1.46}, "charges_of_unlike_sites_e": {"Nb1": 0.03, "Nb2": 0.28, "Nb3": 0.04, "Nb4": 0.05, "Nb5": 0.17}, "mean_basin_volumes_Å3": {"Nb": 17.3, "Ru": 20.8}}, "ground_state": {"method": "r²SCAN", "program": "our DFT code", "energy_above_hull_meV_per_atom": 6, "magnetic_order": "none"}, "run_times": {"this_property": ["Our DFT code, r²SCAN single point with Bader charges (12 atoms, 432 k-points): 14 s on 16 vCPUs (AMD EPYC)."]}}